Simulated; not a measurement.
{"material": "Cmcm CaTi₂O₄(001) on P6₃/mmc InGaO₃(0001)", "family": "metals on semiconductors and insulators", "design": {"substrate": "InGaO3", "film": "CaTi2O4", "fit": 1}, "method": "One abrupt interface between two stoichiometric slabs in vacuum, at 0 K, with the film strained to the substrate. Indices are on the axes of each space group's standard setting. Each crystal was relaxed beforehand in r²SCAN+rVV10 in VASP. The learned potential PET-MAD ranked its faces and endings, and with D3 chose the arrangement, and but for magnetic metals and some other magnets set the film's thinning and inner displacements and each slab's far face, which DFT holds as they are. r²SCAN+rVV10 in our DFT code (PAW, 480 eV, dipole correction) relaxed up to 6 Å on each side of the interface, and the same atoms of each slab alone, for up to three pairs of endings. The values are those of the pair with the highest work of separation less the cost of its two cuts, which is the potential's less what the bare slabs gain in DFT. Band edges are those of the unstrained bulk crystals in HSE06, plus any spin–orbit shift from r²SCAN in VASP, lined up by the atoms' potentials in each slab's middle, and followed to the interface along any field there.", "check_against_measurements": {"summary": "The barriers were compared with published measurements on 249 pairs, whatever face was measured and with a pair's two barriers related by its measured gap, and were 0.45 eV off for electrons and 0.53 for holes (root mean square), with the largest misses on wide gaps. Their differences between two substrates under one metal beat predicting none, though for electrons only narrowly without the gaps of over 5 eV, but those between two metals on one substrate didn't: they were 0.44 eV off against 0.38, though 70% of those measured at 0.2 eV or more had the right sign. The works were compared with those of 62 pairs, mostly from liquid drops on ceramics or glass and then raised by 28% (the median by which the solid metals' calculated surface energies exceed their liquids' measured surface tensions), and were 0.76 J/m² too high on average, most of all on nitrides, SiC and diamond, and their differences were worse than predicting none (1.04 against 0.54 J/m²). The dipole is unchecked. Where two metals' barriers were calculated to differ by 0.65 eV or more, the measured difference was typically a third of that, so a ranking of metals is the calculation's, and may not hold in real contacts. The 25 electron barriers that were calculated at 0.6 eV or less, with 1.5 eV or more for holes, were 0.5 eV too low on average. About a fifth of the library was added after this comparison: most of its magnets, ordered alloys and semimetals, every crystal of over 24 atoms, and those with Pr, Nd or a noble gas. Eleven electron barriers with those metals, seven of them Cr's, were then 0.77 eV off, or 0.43 without Cr on BN, which was 2.2 eV too low. Three more were stopped unfinished.", "properties": {"electron barrier": {"bar": "missed, with an error in a change of substrate of 0.63 eV, against a bar of 0.40 and 1.31 for predicting no change", "least_change_taken_as_resolved": "0.65 eV"}, "hole barrier": {"bar": "missed, with an error in a change of substrate of 0.80 eV, against a bar of 0.40 and 1.71 for predicting no change", "least_change_taken_as_resolved": "0.8 eV"}}, "failed": {"a barrier's change between two metals on one substrate": "an error of 0.44 eV, against a bar of 0.40 and 0.38 for predicting no change", "work of separation": "an error in a change of 1.04 J/m², against a bar of 0.45 and 0.54 for predicting no change"}}, "known_limit": "Against measurements of liquid metals on crystals with a gap, this method's works of separation did worse than predicting no change. They are those of ideal, clean faces, and can be many times the measured ones, above all on diamond, SiC and nitrides.", "warnings": ["Nothing tests how far the two crystals would react in time, or whether this interface could be grown. Other faces, endings or oxygen contents can give very different values."], "caution": "Some of these results are doubtful; see the notes after them.", "substrate": {"formula": "InGaO3", "space_group": "P6_3/mmc", "lattice_lengths_A": [3.322, 3.322, 12.027], "face": "(0001)", "cells_in_the_ending": 2, "outer_planes_before_relaxing": "GaO, O₂ at 2.0 Å", "on_the_relaxed_bare_face": "each element's outermost atom lies at a depth of 0.0 Å for O, 0.7 Å for Ga and 3.5 Å for In", "hse06_gap_eV": 3.3, "r2scan_rvv10_gap_without_spin_orbit_coupling_eV": 2.19, "spin_orbit_coupling_included": true, "bare_ionisation_energy_eV": 8.01, "bare_electron_affinity_eV": 4.71}, "film": {"formula": "CaTi2O4", "space_group": "Cmcm", "lattice_lengths_A": [3.07, 9.7, 10.027], "face": "(001)", "cells_in_the_ending": 1, "outer_planes_before_relaxing": "CaO, O at 1.4 Å, Ti at 1.9 Å, O at 2.5 Å", "on_the_relaxed_bare_face": "each element's outermost atom lies at a depth of 0.0 Å for Ca, 1.6 Å for O and 3.2 Å for Ti", "note": "The lattice lengths are the unstrained crystal's, and the bare levels the strained film's.", "bare_work_function_eV": 3.18}, "fit": "4 cells of CaTi₂O₄(001) on 6 of InGaO₃(0001), with [310] along [11-20], in 57.3 Å² and 174 atoms; the film is strained by −0.6% and −3.2% in the plane and +1.7% along its normal", "values": {"electron_barrier_eV": -0.58, "hole_barrier_eV": 3.88, "work_of_separation_J_per_m2": 2.39, "shortest_distance_across_A": 2.26, "interface_dipole_eV": -0.94}, "standard_errors": {"electron_barrier_eV": 0.58, "hole_barrier_eV": 0.58, "interface_dipole_eV": 0.58}, "definitions": {"electron_barrier_eV": "The substrate's conduction edge less the Fermi level.", "hole_barrier_eV": "The Fermi level less the substrate's valence edge.", "work_of_separation_J_per_m2": "The energy to part the interface into two relaxed slabs, with the film still strained.", "shortest_distance_across_A": "The shortest distance between an atom of the substrate and one of the film.", "interface_dipole_eV": "How far joining raises the film's levels against the substrate's, from where a common vacuum level puts them.", "standard_errors": "Rough allowances for tied endings, a field in a slab, charge in r²SCAN's bands or a semimetal's gap on the k-mesh. They aren't statistical, and leave out the method's own error."}, "search": ["the learned potential PET-MAD, with D3's dispersion, relaxed 32 placings of 2 pairs of endings, and has a work of separation of 2.61 J/m² for this one", "InGaO₃(0001) is made neutral by a partly filled outer plane, and ends, before relaxing and in 2 cells of its face, in GaO, O₂ at 2.0 Å", "CaTi₂O₄ ends, before relaxing and in one cell of its face, in CaO, O at 1.4 Å, Ti at 1.9 Å, O at 2.5 Å"], "other_endings": ["in the same DFT with CaTi₂O₄ ending in O, Ti at 0.4 Å, O at 1.1 Å, Ti at 1.7 Å, which ranks 0.46 J/m² behind: electron barrier −0.48 eV, hole barrier 3.78 eV, dipole −1.36 eV and work of separation 1.92 J/m², with a bare work function of 2.87 eV for CaTi₂O₄ and Ti–O nearest across (its joined cell's furthest atom, of O, moved 2.96 Å; less sure, for charge in r²SCAN's own bands, a negative barrier, a rearranged joined cell and the start of a reaction or of mixing)"], "bonding": "shortest distance across 2.26 Å (Ca–O, the film's atom first); contacts within 1.17 times their covalent radii and 0.7 Å of both atoms' shortest: Ca–O 12.2 per nm² at 2.26–2.77 Å", "structure": {"cell_A": [[-6.643, 0.0, 0.0], [-1.661, -8.63, 0.0], [0.0, 0.0, 48.0]], "symbols": "Ga O O O In In O O Ga O Ga O O O In In O O Ga O Ga O O O In In O O O Ga Ga O O O In In O O Ga O Ga O O O In In O O Ga O Ga O O O In In O O O Ga Ga O O O In In O O Ga O Ga O O O In In O O Ga O Ga O O O In In O O O Ga O Ti O Ti O Ca O O Ti O Ti O Ca O O Ti O Ti O Ca O O Ti O Ti O Ca O O Ti O Ti O Ca O O Ti O Ti O Ca O O Ti O Ti O Ca O O Ti O Ti O Ca O O Ti O Ti O Ca O O Ti O Ti O Ca O O Ti O Ti O Ca O O Ti O Ti O Ca O", "substrate_atoms": 90, "positions_from_the_learned_potential_A": [[-6.27, -7.46, 7.28], [-7.04, -5.99, 6.58], [-5.02, -4.82, 9.15], [-6.6, -7.65, 9.07], [-3.36, -5.78, 10.1], [-6.61, -5.73, 10.26], [-6.65, -3.84, 11.27], [-1.65, -6.7, 11.19], [-6.64, -3.84, 13.18], [-3.32, -5.75, 13.18], [-1.66, -6.71, 13.18], [-6.64, -5.75, 13.18], [-6.64, -3.84, 15.14], [-1.66, -6.71, 15.14], [-3.32, -5.75, 16.19], [-6.64, -5.75, 16.19], [-4.98, -4.79, 17.24], [-6.64, -7.67, 17.24], [-4.98, -4.79, 19.2], [-3.32, -5.75, 19.2], [-6.64, -7.67, 19.2], [-6.64, -5.75, 19.2], [-5.05, -4.76, 21.19], [-6.56, -7.59, 21.17], [-3.34, -5.75, 21.99], [-6.69, -5.71, 22.34], [-6.77, -3.72, 23.44], [-1.74, -6.88, 23.18], [-3.27, -6.76, 25.62], [-2.58, -7.98, 24.48], [-2.95, -1.71, 7.28], [-3.72, -0.23, 6.58], [-3.36, -7.69, 9.15], [-3.28, -1.89, 9.07], [-0.04, -0.02, 10.1], [-4.95, -8.61, 10.26], [-4.99, -6.72, 11.27], [-4.97, -0.95, 11.19], [-4.98, -6.71, 13.18], [0.0, 0.0, 13.18], [-4.98, -0.96, 13.18], [-3.32, 0.0, 13.18], [-4.98, -6.71, 15.14], [-4.98, -0.96, 15.14], [0.0, 0.0, 16.19], [-3.32, 0.0, 16.19], [-3.32, -7.67, 17.24], [-3.32, -1.92, 17.24], [-3.32, -7.67, 19.2], [0.0, 0.0, 19.2], [-3.32, -1.92, 19.2], [-3.32, 0.0, 19.2], [-3.37, -7.69, 21.12], [-3.3, -2.0, 21.29], [-6.58, -0.02, 21.89], [-4.98, -8.62, 22.19], [-4.98, -6.56, 23.37], [-4.96, -0.93, 23.24], [-6.5, -0.46, 25.49], [-4.63, -0.95, 25.2], [-1.29, -4.58, 7.28], [-2.06, -3.11, 6.58], [-6.69, -1.94, 9.15], [-1.62, -4.77, 9.07], [-5.02, -2.9, 10.1], [-1.63, -2.86, 10.26], [-1.67, -0.96, 11.27], [-3.31, -3.83, 11.19], [-1.66, -0.96, 13.18], [-4.98, -2.88, 13.18], [-3.32, -3.84, 13.18], [-1.66, -2.88, 13.18], [-1.66, -0.96, 15.14], [-3.32, -3.84, 15.14], [-4.98, -2.88, 16.19], [-1.66, -2.88, 16.19], [-6.64, -1.92, 17.24], [-1.66, -4.79, 17.24], [-6.64, -1.92, 19.2], [-4.98, -2.88, 19.2], [-1.66, -4.79, 19.2], [-1.66, -2.88, 19.2], [-6.64, -1.97, 21.18], [-1.65, -4.77, 21.21], [-5.0, -2.93, 22.34], [-1.65, -2.87, 22.26], [-1.63, -0.71, 23.34], [-3.49, -4.15, 23.52], [-5.33, -4.46, 25.93], [-4.28, -5.43, 24.78], [-5.12, -2.71, 41.42], [-3.25, -2.42, 40.83], [-1.28, -2.2, 40.32], [-5.97, -1.96, 39.74], [-3.91, -1.83, 39.19], [-4.13, -3.65, 37.79], [-6.38, -1.6, 37.82], [-3.88, -1.85, 36.37], [-5.95, -1.99, 35.95], [-1.22, -2.27, 35.28], [-3.13, -2.54, 34.62], [-5.19, -2.68, 34.2], [-4.93, -0.9, 32.74], [-2.7, -2.93, 32.74], [-5.15, -2.71, 31.33], [-3.13, -2.51, 30.87], [-1.17, -2.32, 30.32], [-5.95, -2.03, 29.5], [-3.88, -1.88, 29.17], [-3.88, -3.44, 27.45], [-6.31, -1.76, 27.81], [-7.2, -4.87, 41.42], [-5.33, -4.58, 40.83], [-3.35, -4.36, 40.32], [-1.41, -4.12, 39.74], [-5.98, -3.99, 39.19], [-6.2, -5.81, 37.79], [-1.81, -3.76, 37.82], [-5.96, -4.01, 36.37], [-1.38, -4.15, 35.95], [-3.3, -4.42, 35.28], [-5.21, -4.7, 34.62], [-7.27, -4.84, 34.2], [-7.01, -3.06, 32.74], [-4.77, -5.09, 32.74], [-7.24, -4.88, 31.29], [-5.22, -4.69, 30.89], [-3.21, -4.43, 30.34], [-1.35, -4.15, 29.43], [-5.94, -4.05, 29.18], [-6.1, -5.79, 27.61], [-1.61, -3.83, 27.67], [-2.63, -7.03, 41.42], [-7.4, -6.73, 40.83], [-5.43, -6.52, 40.32], [-3.48, -6.28, 39.74], [-1.41, -6.14, 39.19], [-1.63, -7.97, 37.79], [-3.88, -5.92, 37.82], [-1.39, -6.16, 36.37], [-3.46, -6.3, 35.95], [-5.37, -6.58, 35.28], [-7.29, -6.86, 34.62], [-2.7, -7.0, 34.2], [-2.44, -5.21, 32.74], [-6.85, -7.25, 32.74], [-2.64, -7.03, 31.35], [-7.3, -6.85, 30.87], [-5.35, -6.65, 30.3], [-3.44, -6.28, 29.56], [-1.39, -6.2, 29.14], [-1.89, -8.14, 27.51], [-3.93, -5.67, 28.03], [-3.04, -0.56, 41.42], [-1.18, -0.26, 40.83], [-5.84, -0.05, 40.32], [-5.56, -8.43, 39.74], [-3.49, -8.3, 39.19], [-2.05, -1.49, 37.79], [-5.96, -8.07, 37.82], [-3.47, -8.32, 36.37], [-5.53, -8.46, 35.95], [-5.79, -0.11, 35.28], [-1.06, -0.39, 34.62], [-3.12, -0.53, 34.2], [-4.52, -7.37, 32.74], [-0.62, -0.77, 32.74], [-3.09, -0.55, 31.31], [-1.09, -0.38, 30.87], [-5.74, -0.15, 30.28], [-5.49, -8.53, 29.37], [-3.49, -8.31, 29.16], [-6.97, -2.89, 25.83], [-6.19, -7.98, 27.87]], "relaxed_positions_A": [[-6.27, -7.46, 7.28], [-7.04, -5.99, 6.58], [-5.02, -4.82, 9.15], [-6.6, -7.65, 9.07], [-3.36, -5.78, 10.1], [-6.61, -5.73, 10.26], [-6.65, -3.84, 11.27], [-1.65, -6.7, 11.19], [-6.64, -3.84, 13.18], [-3.32, -5.75, 13.18], [-1.66, -6.71, 13.18], [-6.64, -5.75, 13.18], [-6.64, -3.84, 15.14], [-1.66, -6.71, 15.14], [-3.32, -5.75, 16.19], [-6.64, -5.75, 16.19], [-4.98, -4.79, 17.24], [-6.64, -7.67, 17.24], [-4.98, -4.79, 19.2], [-3.32, -5.75, 19.2], [-6.64, -7.67, 19.2], [-6.64, -5.75, 19.2], [-5.04, -4.76, 21.18], [-6.57, -7.6, 21.16], [-3.34, -5.75, 22.01], [-6.69, -5.7, 22.35], [-6.77, -3.71, 23.45], [-1.74, -6.86, 23.2], [-3.27, -6.74, 25.63], [-2.56, -7.96, 24.51], [-2.95, -1.71, 7.28], [-3.72, -0.23, 6.58], [-3.36, -7.69, 9.15], [-3.28, -1.89, 9.07], [-0.04, -0.02, 10.1], [-4.95, -8.61, 10.26], [-4.99, -6.72, 11.27], [-4.97, -0.95, 11.19], [-4.98, -6.71, 13.18], [0.0, 0.0, 13.18], [-4.98, -0.96, 13.18], [-3.32, 0.0, 13.18], [-4.98, -6.71, 15.14], [-4.98, -0.96, 15.14], [0.0, 0.0, 16.19], [-3.32, 0.0, 16.19], [-3.32, -7.67, 17.24], [-3.32, -1.92, 17.24], [-3.32, -7.67, 19.2], [0.0, 0.0, 19.2], [-3.32, -1.92, 19.2], [-3.32, 0.0, 19.2], [-3.36, -7.68, 21.11], [-3.31, -1.97, 21.27], [-6.58, -0.02, 21.92], [-4.98, -8.6, 22.21], [-5.0, -6.55, 23.39], [-4.96, -0.91, 23.27], [-6.47, -0.43, 25.51], [-4.62, -0.95, 25.2], [-1.29, -4.58, 7.28], [-2.06, -3.11, 6.58], [-6.69, -1.94, 9.15], [-1.62, -4.77, 9.07], [-5.02, -2.9, 10.1], [-1.63, -2.86, 10.26], [-1.67, -0.96, 11.27], [-3.31, -3.83, 11.19], [-1.66, -0.96, 13.18], [-4.98, -2.88, 13.18], [-3.32, -3.84, 13.18], [-1.66, -2.88, 13.18], [-1.66, -0.96, 15.14], [-3.32, -3.84, 15.14], [-4.98, -2.88, 16.19], [-1.66, -2.88, 16.19], [-6.64, -1.92, 17.24], [-1.66, -4.79, 17.24], [-6.64, -1.92, 19.2], [-4.98, -2.88, 19.2], [-1.66, -4.79, 19.2], [-1.66, -2.88, 19.2], [-6.64, -1.97, 21.17], [-1.65, -4.76, 21.2], [-5.0, -2.92, 22.36], [-1.67, -2.86, 22.29], [-1.62, -0.68, 23.35], [-3.49, -4.14, 23.54], [-5.36, -4.45, 25.94], [-4.29, -5.42, 24.79], [-5.11, -2.74, 41.43], [-3.24, -2.45, 40.84], [-1.27, -2.24, 40.33], [-5.96, -1.99, 39.75], [-3.9, -1.86, 39.2], [-4.12, -3.68, 37.8], [-6.37, -1.63, 37.83], [-3.88, -1.88, 36.38], [-5.94, -2.02, 35.97], [-1.21, -2.3, 35.3], [-3.12, -2.58, 34.63], [-5.18, -2.71, 34.21], [-4.92, -0.93, 32.75], [-2.69, -2.96, 32.75], [-5.14, -2.74, 31.33], [-3.12, -2.54, 30.89], [-1.15, -2.36, 30.36], [-5.95, -2.05, 29.51], [-3.88, -1.9, 29.18], [-3.92, -3.45, 27.47], [-6.31, -1.78, 27.81], [-7.19, -4.9, 41.43], [-5.32, -4.61, 40.84], [-3.34, -4.39, 40.33], [-1.4, -4.15, 39.75], [-5.97, -4.02, 39.2], [-6.19, -5.84, 37.8], [-1.8, -3.79, 37.83], [-5.95, -4.04, 36.38], [-1.37, -4.18, 35.97], [-3.29, -4.46, 35.3], [-5.2, -4.73, 34.63], [-7.26, -4.87, 34.21], [-7.0, -3.09, 32.75], [-4.76, -5.12, 32.75], [-7.23, -4.9, 31.3], [-5.21, -4.72, 30.9], [-3.2, -4.47, 30.37], [-1.35, -4.16, 29.43], [-5.94, -4.07, 29.18], [-6.12, -5.79, 27.61], [-1.65, -3.82, 27.68], [-2.62, -7.06, 41.43], [-7.4, -6.76, 40.84], [-5.42, -6.55, 40.33], [-3.47, -6.31, 39.75], [-1.41, -6.17, 39.2], [-1.63, -8.0, 37.8], [-3.88, -5.95, 37.83], [-1.38, -6.19, 36.38], [-3.45, -6.34, 35.97], [-5.36, -6.61, 35.3], [-7.28, -6.89, 34.63], [-2.69, -7.03, 34.21], [-2.43, -5.24, 32.75], [-6.84, -7.28, 32.75], [-2.64, -7.05, 31.35], [-7.28, -6.87, 30.88], [-5.33, -6.68, 30.31], [-3.44, -6.32, 29.56], [-1.39, -6.22, 29.14], [-1.86, -8.17, 27.55], [-3.95, -5.68, 28.03], [-3.03, -0.59, 41.43], [-1.17, -0.29, 40.84], [-5.83, -0.08, 40.33], [-5.55, -8.46, 39.75], [-3.48, -8.33, 39.2], [-2.04, -1.53, 37.8], [-5.95, -8.11, 37.83], [-3.46, -8.35, 36.38], [-5.52, -8.49, 35.97], [-5.78, -0.14, 35.3], [-1.05, -0.42, 34.63], [-3.11, -0.56, 34.21], [-4.51, -7.4, 32.75], [-0.61, -0.8, 32.75], [-3.09, -0.57, 31.32], [-1.07, -0.4, 30.88], [-5.74, -0.18, 30.29], [-5.48, -8.55, 29.4], [-3.48, -8.34, 29.17], [-7.03, -2.88, 25.83], [-6.18, -8.0, 27.87]], "largest_force_eV_per_A": 0.058}, "notes_on_the_results": {"warnings": ["InGaO₃'s bare levels, and so the dipole, are those of its partly filled plane, and may be far from a real surface's. So may the line-up, where the crystals hardly bond.", "The Fermi level has reached r²SCAN's own conduction band, whose carriers hold it back, so the barriers are less sure. The edges are read just behind the relaxed atoms.", "A negative barrier's size isn't reliable, since the edges were corrected after the charge had settled, and the k-mesh misses the band's extremum. It means that there is little or no barrier, and that the other is about the gap.", "The joined cell has rearranged, moving an atom of Ga in InGaO₃ by 1.9 Å and an atom of Ca in CaTi₂O₄ by 2.8 Å, and another search could end elsewhere.", "The crystals have begun to react or mix, and the values include that. These atoms have lost at least half of their shortest bonds to their own crystal, and are bonded to the other: 1 O of InGaO₃ (from Ga to Ca).", "Alone, the slab of CaTi₂O₄ has rearranged, moving an atom of Ca by 2.4 Å, much as in the joined cell. Its bare levels are that slab's, and the work is measured against it."]}, "run_times": ["structure search with the learned potential PET-MAD and D3 (174 atoms): 666 s on 16 vCPUs (AMD EPYC).", "r²SCAN+rVV10 potentials and edges of a bulk crystal in our DFT code (10 atoms): 6 s on 16 vCPUs (AMD EPYC).", "HSE06 band edges of a bulk crystal in our DFT code (10 atoms): 8 s on 16 vCPUs (AMD EPYC).", "r²SCAN+rVV10 relaxation of a slab in our DFT code, 3 runs (84 to 174 atoms): 122 to 368 s each on 16 vCPUs (AMD EPYC, Intel Xeon).", "r²SCAN+rVV10 single point of a slab in our DFT code (174 atoms): 249 s on 60 vCPUs (Intel Xeon).", "r²SCAN+rVV10 single point of a slab in our DFT code, 2 runs (84 to 90 atoms): 207 to 379 s each on 16 vCPUs (Intel Xeon).", "r²SCAN+rVV10 relaxation of a slab in our DFT code, 2 runs (84 to 174 atoms): 518 to 3,610 s each on 16 vCPUs (AMD EPYC, Intel Xeon).", "r²SCAN+rVV10 single point of a slab in our DFT code (174 atoms): 540 s on 60 vCPUs (AMD EPYC).", "r²SCAN+rVV10 single point of a slab in our DFT code (84 atoms): 364 s on 16 vCPUs (Intel Xeon)."]}